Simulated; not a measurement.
{"formula": "NaBi(SO4)2", "space_group": "P2_1/m", "property": "band gap", "method": {"name": "HSE06, without phonons or spin–orbit coupling, but for the values that name the coupling", "program": "dft", "known_error": "In our tests on 56 compounds of Tl, Pb or Bi, HSE06 without spin–orbit coupling missed the measured gap by 0.5 eV on average, and was usually too wide."}, "notes": ["HSE06's band edges were sought on its k-mesh, at points where the ground state's bands lie at or near their edges, and where its own levels pointed to a narrower gap. So a place that symmetry doesn't fix is usually taken from those bands, and is only rough.", "The change that spin–orbit coupling makes to the gap is from HSE06 made self-consistent with it.", "In our tests on 16 gaps under 4 eV, HSE06 with the coupling was 0.2 eV narrower than measured on average, and it can be 1 eV narrower in an ionic crystal.", "Coordinates of k are in the reciprocal axes of the conventional cell."], "values": {"band_gap_eV": 5.85, "gap_type": "indirect", "valence_top_at": "near k = (0.48, 0.42, 0.09)", "conduction_bottom_at": "zone-boundary point k = (0.5, 0, 0)", "least_direct_gap_eV": 6.03, "least_direct_gap_at": "near k = (0.48, 0.42, 0.09)", "band_gap_with_spin_orbit_eV": 4.77, "gap_type_with_spin_orbit": "direct, or nearly so", "least_direct_gap_with_spin_orbit_eV": 4.77}, "structure": {"cell": {"a": 4.736, "b": 7.09, "c": 9.497, "beta": 96.14}, "sites": [["Na", "2e", 0.1517, 0.25, 0.3313], ["Bi", "2e", 0.1417, 0.25, 0.8169], ["S", "2e", 0.6502, 0.25, 0.0798], ["S", "2e", 0.664, 0.25, 0.5814], ["O", "2e", 0.3426, 0.25, 0.0885], ["O", "2e", 0.3575, 0.25, 0.6056], ["O", "2e", 0.6833, 0.25, 0.4304], ["O", "2e", 0.6897, 0.25, 0.9244], ["O", "4f", 0.1901, 0.5839, 0.345], ["O", "4f", 0.2101, 0.5828, 0.8518]], "relaxed_in": "r²SCAN", "starting_structure": "a guess, made by putting other elements into another crystal's structure, and relaxing or resizing it with learned potentials"}, "ground_state": {"method": "r²SCAN", "program": "dft", "energy_above_hull_meV_per_atom": 0, "band_gap_eV": 4.94, "band_gap_with_spin_orbit_eV": 3.88, "magnetic_order": "none"}, "run_times": {"this_property": ["HSE06 single point with band energies, 2 runs (24 atoms): 26 s (18 k-points, bands at 3 k-points) and 29 s (16 k-points, bands at 7 k-points) on 16 vCPUs (Intel Xeon).", "HSE06+SOC single point with band energies (24 atoms, 18 k-points, bands at 3 k-points): 2.0 min on 32 vCPUs (AMD EPYC).", "Together these used 78 vCPU-minutes."]}}